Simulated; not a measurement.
{"material": "P-3m1 SrMg₂N₂(0001) on P-1 In₄Sn₃O₁₂(01-1)", "family": "junctions of semiconductors and insulators", "design": {"substrate": "In4Sn3O12", "film": "SrMg2N2", "fit": 1}, "method": "One abrupt interface between two stoichiometric slabs in vacuum, at 0 K, with the film strained to the substrate. Indices are on the axes of each space group's standard setting. Each crystal was relaxed beforehand in r²SCAN+rVV10 in VASP. The learned potential PET-MAD ranked its faces and endings, and with D3 chose the arrangement, and but for magnetic metals and some other magnets set the film's thinning and inner displacements and each slab's far face, which DFT holds as they are. r²SCAN+rVV10 in our DFT code (PAW, 480 eV, dipole correction) relaxed up to 6 Å on each side of the interface, and the same atoms of each slab alone, for up to three pairs of endings. The values are those of the pair with the highest work of separation less the cost of its two cuts, which is the potential's less what the bare slabs gain in DFT. Band edges are those of the unstrained bulk crystals in HSE06, plus any spin–orbit shift from r²SCAN in VASP, lined up by the atoms' potentials in each slab's middle, and followed to the interface along any field there.", "check_against_measurements": {"summary": "The valence offsets were compared with published measurements on 103 pairs, whatever face was measured, and the conduction offsets on 40, many of them derived from measured gaps. They were 0.91 and 0.93 eV off (root mean square). Half of the valence offsets were within 0.38 eV, but 19 missed by over 1 eV, and the worst by 3.9 eV. Sorted afterwards, those with a face that is said to be made neutral by a partly filled plane, or with a warning of a field, did no better than predicting no change, and those with a gap of over 6 eV were about 1.2 eV off. The work and the dipole are unchecked. About a fifth of the library was added after this comparison: most of its magnets, ordered alloys and semimetals, every crystal of over 24 atoms, and those with Pr, Nd or a noble gas.", "properties": {"valence offset": {"bar": "missed, with a mean error in a change of 0.92 eV, against a bar of 0.35 and 1.76 for predicting no change", "least_change_taken_as_resolved": "0.95 eV"}, "conduction offset": {"bar": "missed, with a mean error in a change of 0.70 eV, against a bar of 0.35 and 1.42 for predicting no change", "least_change_taken_as_resolved": "0.95 eV"}}}, "warnings": ["Only those faces of In₄Sn₃O₁₂ that have small cells were tried, so it may have one of lower energy.", "In₄Sn₃O₁₂ is an ordered cell, which stands for a crystal whose mixed atoms are usually disordered.", "Nothing tests how far the two crystals would react in time, or whether this interface could be grown. Other faces, endings or oxygen contents can give very different values."], "caution": "Some of these results are doubtful; see the notes after them.", "substrate": {"formula": "In4Sn3O12", "space_group": "P-1", "lattice_lengths_A": [6.178, 6.266, 12.492], "face": "(01-1)", "cells_in_the_ending": 1, "outer_planes_before_relaxing": "O₂, O₃ at 0.4 Å, In₃O at 0.9 Å, InSn₃ at 1.2 Å", "on_the_relaxed_bare_face": "each element's outermost atom lies at a depth of 0.0 Å for O, 0.7 Å for In and 1.0 Å for Sn", "hse06_gap_eV": 2.78, "r2scan_rvv10_gap_without_spin_orbit_coupling_eV": 1.78, "spin_orbit_coupling_included": true, "bare_ionisation_energy_eV": 8.14, "bare_electron_affinity_eV": 5.36}, "film": {"formula": "SrMg2N2", "space_group": "P-3m1", "lattice_lengths_A": [3.603, 3.603, 6.334], "face": "(0001)", "cells_in_the_ending": 1, "outer_planes_before_relaxing": "Mg, N at 0.6 Å, Sr at 2.3 Å", "on_the_relaxed_bare_face": "each element's outermost atom lies at a depth of 0.0 Å for Mg, 0.6 Å for N and 2.4 Å for Sr", "note": "The lattice lengths are the unstrained crystal's, and the bare levels the strained film's.", "hse06_gap_eV": 2.95, "r2scan_rvv10_gap_without_spin_orbit_coupling_eV": 2.42, "spin_orbit_coupling_included": true, "bare_ionisation_energy_eV": 3.89, "bare_electron_affinity_eV": 0.94}, "fit": "7 cells of SrMg₂N₂(0001) on 1 of In₄Sn₃O₁₂(01-1), with [1-100] along [100], in 78.2 Å² and 257 atoms; the film is strained by +0.3% and −1.0% in the plane and +0.3% along its normal", "values": {"valence_offset_eV": 2.39, "conduction_offset_eV": 2.55, "work_of_separation_J_per_m2": 2.14, "shortest_distance_across_A": 1.89, "interface_dipole_eV": -1.87, "alignment": "staggered (type II), with the lower conduction edge in In₄Sn₃O₁₂ and the higher valence edge in SrMg₂N₂"}, "standard_errors": {"work_of_separation_J_per_m2": 0.03, "valence_offset_eV": 0.2, "conduction_offset_eV": 0.2, "interface_dipole_eV": 0.21, "shortest_distance_across_A": 0.01}, "definitions": {"valence_offset_eV": "The film's valence edge less the substrate's.", "conduction_offset_eV": "The film's conduction edge less the substrate's.", "work_of_separation_J_per_m2": "The energy to part the interface into two relaxed slabs, with the film still strained.", "shortest_distance_across_A": "The shortest distance between an atom of the substrate and one of the film.", "interface_dipole_eV": "How far joining raises the film's levels against the substrate's, from where a common vacuum level puts them.", "standard_errors": "Rough allowances for tied endings, a field in a slab, charge in r²SCAN's bands or a semimetal's gap on the k-mesh. They aren't statistical, and leave out the method's own error."}, "search": ["the learned potential PET-MAD, with D3's dispersion, relaxed 32 placings of 2 pairs of endings, and has a work of separation of 2.27 J/m² for this one", "In₄Sn₃O₁₂ ends, before relaxing and in one cell of its face, in O₂, O₃ at 0.4 Å, In₃O at 0.9 Å, InSn₃ at 1.2 Å", "SrMg₂N₂ ends, before relaxing and in one cell of its face, in Mg, N at 0.6 Å, Sr at 2.3 Å"], "other_endings": ["in the same DFT with In₄Sn₃O₁₂ ending in O₄, O₂ at 0.6 Å, InSn₃ at 0.9 Å, In₃O at 1.2 Å, which ranks 0.02 J/m² behind: valence offset +2.34 eV, conduction offset +2.50 eV, dipole −2.00 eV and work of separation 2.09 J/m², with a bare ionisation energy of 8.23 eV for In₄Sn₃O₁₂ and Mg–O nearest across (its joined cell's furthest atom, of O, moved 0.98 Å; less sure, for charge in r²SCAN's own bands)", "another pair of endings ties with the first, in this ranking or in the potential's alone, so its values could have come first"], "bonding": "shortest distance across 1.89 Å (Mg–O, the film's atom first); contacts within 1.17 times their covalent radii and 0.7 Å of both atoms' shortest: Mg–O 9.0 per nm² at 1.89–2.02 Å, N–Sn 1.3 per nm² at 2.12 Å, N–In 2.6 per nm² at 2.45–2.48 Å", "structure": {"cell_A": [[6.178, 0.0, 0.0], [-3.084, 12.652, 0.0], [0.0, 0.0, 56.0]], "symbols": "O O O O O O In In In Sn Sn Sn In O O O O O O O O O O O O In Sn Sn Sn In In In O O O O O O O O O O O O In In In Sn Sn Sn In O O O O O O O O O O O O In Sn Sn Sn In In In O O O O O O O O O O O O In In In Sn Sn Sn In O O O O O O O O O O O O In Sn Sn Sn In In In O O O O O O O O O O O O In In In Sn Sn Sn In O O O O O O O O O O O O In Sn Sn Sn In In In O O O O O O Mg N Sr N Mg Mg N Sr N Mg Mg N Sr N Mg Mg N Sr N Mg Mg N Sr N Mg Mg N Sr N Mg Mg N Sr N Mg Mg N Sr N Mg Mg N Sr N Mg Mg N Sr N Mg Mg N Sr N Mg Mg N Sr N Mg Mg N Sr N Mg Mg N Sr N Mg Mg N Sr N Mg Mg N Sr N Mg Mg N Sr N Mg Mg N Sr N Mg Mg N Sr N Mg Mg N Sr N Mg Mg N Sr N Mg", "substrate_atoms": 152, "positions_from_the_learned_potential_A": [[4.72, 4.4, 7.16], [1.53, 2.59, 7.14], [1.52, 6.14, 7.42], [4.94, 0.69, 7.37], [1.77, 10.11, 7.49], [-1.67, 11.74, 7.6], [3.75, 2.61, 7.84], [0.52, 11.78, 7.96], [3.57, 5.91, 8.14], [3.65, 9.95, 8.18], [0.87, 7.89, 8.28], [0.65, 1.05, 8.14], [0.52, 4.36, 8.1], [2.97, 8.02, 8.43], [-0.57, 9.37, 8.42], [-0.71, 6.54, 8.85], [2.71, 1.04, 8.9], [2.76, 4.13, 9.04], [-0.47, 2.64, 9.05], [0.65, 11.52, 10.04], [3.53, 10.11, 10.19], [0.54, 0.42, 10.19], [0.87, 7.94, 10.34], [0.67, 4.87, 10.48], [3.45, 6.26, 10.69], [-0.37, 9.85, 10.84], [2.54, 0.56, 10.9], [-0.62, 6.37, 10.93], [2.6, 4.37, 11.04], [2.77, 8.27, 11.15], [-0.29, 2.52, 11.13], [2.49, 11.69, 11.29], [1.86, 2.45, 11.37], [4.52, 4.04, 11.64], [4.38, 0.95, 11.67], [-1.35, 8.26, 11.77], [-1.13, 11.54, 12.0], [1.5, 9.93, 12.1], [-0.31, 6.17, 12.95], [2.28, 4.56, 13.05], [2.5, 7.82, 13.28], [-0.16, 2.48, 13.36], [2.75, 12.05, 13.4], [2.31, 0.96, 13.69], [4.83, 4.43, 13.76], [4.49, 0.95, 13.87], [-1.59, 7.83, 13.92], [-1.52, 11.71, 14.01], [1.75, 9.7, 14.1], [1.67, 2.87, 14.12], [1.53, 6.24, 14.23], [-2.34, 9.83, 14.32], [0.42, 11.22, 14.55], [0.3, 8.26, 14.73], [3.68, 2.97, 14.79], [3.89, 5.99, 14.9], [0.52, 4.49, 15.0], [4.71, 0.8, 15.95], [-1.75, 11.94, 16.05], [1.55, 2.31, 16.16], [1.85, 9.67, 16.22], [1.73, 6.72, 16.39], [-1.7, 8.11, 16.62], [0.61, 11.7, 16.72], [3.56, 2.41, 16.82], [0.39, 8.24, 16.85], [3.66, 6.23, 16.93], [-2.44, 10.11, 17.02], [0.74, 4.33, 17.08], [0.39, 0.86, 17.18], [2.91, 4.32, 17.26], [-0.6, 5.89, 17.54], [5.39, 2.8, 17.59], [-0.36, 10.12, 17.67], [2.94, 0.73, 17.9], [2.45, 11.76, 17.99], [0.7, 8.02, 18.85], [3.29, 6.4, 18.95], [3.52, 9.66, 19.18], [0.85, 4.32, 19.26], [0.67, 1.24, 19.31], [3.33, 2.81, 19.59], [-0.33, 6.27, 19.66], [-0.68, 2.8, 19.77], [-0.58, 9.67, 19.83], [2.58, 0.9, 19.92], [2.76, 11.54, 20.0], [2.68, 4.72, 20.03], [2.54, 8.08, 20.13], [-1.33, 11.67, 20.23], [4.51, 0.41, 20.46], [1.31, 10.11, 20.63], [4.69, 4.82, 20.69], [-1.28, 7.83, 20.8], [1.53, 6.33, 20.9], [-0.46, 2.64, 21.85], [2.35, 1.13, 21.95], [2.56, 4.15, 22.06], [2.86, 11.52, 22.12], [2.74, 8.56, 22.29], [-0.69, 9.95, 22.53], [4.71, 0.89, 22.62], [4.57, 4.25, 22.73], [1.4, 10.08, 22.75], [-1.5, 8.07, 22.83], [-1.43, 11.95, 22.92], [1.75, 6.17, 22.98], [1.4, 2.7, 23.09], [3.92, 6.16, 23.16], [0.41, 7.73, 23.44], [0.22, 4.65, 23.49], [0.65, 11.96, 23.57], [3.96, 2.57, 23.8], [0.37, 0.95, 23.9], [1.69, 9.88, 24.77], [-1.87, 8.27, 24.88], [-1.73, 11.56, 25.19], [1.88, 6.13, 25.15], [1.69, 2.94, 25.26], [4.39, 4.67, 25.51], [0.66, 8.12, 25.54], [0.39, 4.63, 25.65], [0.43, 11.46, 25.68], [3.67, 2.76, 25.8], [0.84, 0.85, 25.86], [3.7, 6.57, 25.93], [3.47, 9.94, 26.14], [2.93, 0.82, 26.25], [5.57, 2.2, 26.36], [2.02, 11.49, 27.03], [-0.45, 6.71, 26.63], [-0.35, 9.69, 26.71], [2.49, 8.14, 26.8], [0.64, 4.47, 27.71], [3.48, 3.01, 27.79], [3.61, 6.04, 27.97], [0.82, 0.45, 27.88], [-2.43, 10.06, 28.42], [-0.26, 11.69, 29.39], [-0.42, 2.71, 28.48], [-0.49, 6.03, 28.57], [2.62, 11.79, 28.96], [-0.46, 9.81, 28.71], [2.73, 1.06, 28.56], [2.79, 7.94, 28.89], [2.58, 4.45, 29.1], [-1.18, 7.89, 29.38], [1.36, 9.43, 29.34], [1.35, 6.35, 29.45], [4.72, 1.05, 29.3], [4.93, 4.44, 29.59], [1.49, 2.57, 29.51], [2.75, 8.06, 48.86], [1.72, 6.25, 48.28], [3.77, 6.26, 46.51], [2.73, 8.06, 44.71], [1.71, 6.25, 44.16], [2.73, 8.06, 42.5], [1.71, 6.25, 41.94], [3.77, 6.25, 40.16], [2.73, 8.06, 38.37], [1.71, 6.25, 37.81], [2.73, 8.06, 36.13], [1.71, 6.25, 35.63], [3.72, 6.25, 33.74], [2.75, 8.08, 32.0], [1.58, 6.28, 31.42], [2.75, 11.67, 48.86], [1.72, 9.86, 48.28], [3.77, 9.87, 46.51], [2.73, 11.67, 44.71], [1.71, 9.87, 44.16], [2.73, 11.67, 42.5], [1.71, 9.87, 41.94], [3.77, 9.87, 40.16], [2.74, 11.67, 38.37], [1.71, 9.87, 37.81], [2.74, 11.66, 36.13], [1.72, 9.88, 35.6], [-2.39, 9.81, 33.71], [2.84, 11.69, 31.04], [1.64, 9.79, 31.25], [-0.34, 9.86, 48.86], [-1.37, 8.06, 48.28], [0.68, 8.06, 46.51], [-0.35, 9.87, 44.71], [-1.38, 8.06, 44.16], [-0.36, 9.87, 42.5], [-1.38, 8.06, 41.94], [0.68, 8.06, 40.16], [-0.35, 9.87, 38.37], [-1.38, 8.06, 37.81], [-0.36, 9.86, 36.13], [-1.4, 8.08, 35.6], [0.69, 8.07, 33.79], [-0.33, 9.88, 32.17], [-1.32, 8.0, 31.41], [-0.34, 2.63, 48.86], [4.8, 0.83, 48.28], [0.67, 0.83, 46.51], [-0.36, 2.64, 44.71], [4.8, 0.83, 44.16], [-0.36, 2.64, 42.5], [4.8, 0.83, 41.94], [0.68, 0.83, 40.16], [-0.36, 2.64, 38.37], [4.8, 0.83, 37.81], [-0.37, 2.64, 36.13], [4.8, 0.81, 35.62], [0.68, 0.86, 33.8], [-0.39, 2.6, 32.3], [4.74, 0.97, 31.3], [2.74, 0.83, 48.86], [-1.37, 11.67, 48.28], [0.68, 11.68, 46.51], [2.73, 0.83, 44.71], [-1.38, 11.67, 44.16], [2.73, 0.83, 42.5], [-1.38, 11.67, 41.94], [0.68, 11.67, 40.16], [2.73, 0.83, 38.37], [-1.38, 11.67, 37.81], [2.73, 0.84, 36.14], [-1.38, 11.67, 35.59], [0.6, 11.68, 33.81], [2.74, 0.81, 32.22], [-1.12, 11.71, 31.22], [-0.34, 6.25, 48.86], [4.81, 4.44, 48.28], [0.68, 4.45, 46.51], [-0.36, 6.25, 44.71], [4.8, 4.44, 44.16], [-0.36, 6.25, 42.5], [4.8, 4.44, 41.94], [0.68, 4.44, 40.16], [-0.36, 6.25, 38.37], [4.8, 4.44, 37.81], [-0.37, 6.26, 36.11], [4.78, 4.44, 35.63], [0.67, 4.45, 33.81], [-0.38, 6.25, 32.31], [4.83, 4.43, 31.5], [2.74, 4.44, 48.86], [1.72, 2.63, 48.28], [3.76, 2.64, 46.51], [2.73, 4.44, 44.71], [1.71, 2.64, 44.16], [2.73, 4.44, 42.5], [1.71, 2.64, 41.94], [3.77, 2.64, 40.16], [2.73, 4.44, 38.37], [1.71, 2.64, 37.81], [2.73, 4.45, 36.15], [1.7, 2.62, 35.63], [3.74, 2.63, 33.77], [2.68, 4.46, 31.85], [1.6, 2.58, 31.44]], "relaxed_positions_A": [[4.72, 4.4, 7.16], [1.53, 2.59, 7.14], [1.52, 6.14, 7.42], [4.94, 0.69, 7.37], [1.77, 10.11, 7.49], [-1.67, 11.74, 7.6], [3.75, 2.61, 7.84], [0.52, 11.78, 7.96], [3.57, 5.91, 8.14], [3.65, 9.95, 8.18], [0.87, 7.89, 8.28], [0.65, 1.05, 8.14], [0.52, 4.36, 8.1], [2.97, 8.02, 8.43], [-0.57, 9.37, 8.42], [-0.71, 6.54, 8.85], [2.71, 1.04, 8.9], [2.76, 4.13, 9.04], [-0.47, 2.64, 9.05], [0.65, 11.52, 10.04], [3.53, 10.11, 10.19], [0.54, 0.42, 10.19], [0.87, 7.94, 10.34], [0.67, 4.87, 10.48], [3.45, 6.26, 10.69], [-0.37, 9.85, 10.84], [2.54, 0.56, 10.9], [-0.62, 6.37, 10.93], [2.6, 4.37, 11.04], [2.77, 8.27, 11.15], [-0.29, 2.52, 11.13], [2.49, 11.69, 11.29], [1.86, 2.45, 11.37], [4.52, 4.04, 11.64], [4.38, 0.95, 11.67], [-1.35, 8.26, 11.77], [-1.13, 11.54, 12.0], [1.5, 9.93, 12.1], [-0.31, 6.17, 12.95], [2.28, 4.56, 13.05], [2.5, 7.82, 13.28], [-0.16, 2.48, 13.36], [2.75, 12.05, 13.4], [2.31, 0.96, 13.69], [4.83, 4.43, 13.76], [4.49, 0.95, 13.87], [-1.59, 7.83, 13.92], [-1.52, 11.71, 14.01], [1.75, 9.7, 14.1], [1.67, 2.87, 14.12], [1.53, 6.24, 14.23], [-2.34, 9.83, 14.32], [0.42, 11.22, 14.55], [0.3, 8.26, 14.73], [3.68, 2.97, 14.79], [3.89, 5.99, 14.9], [0.52, 4.49, 15.0], [4.71, 0.8, 15.95], [-1.75, 11.94, 16.05], [1.55, 2.31, 16.16], [1.85, 9.67, 16.22], [1.73, 6.72, 16.39], [-1.7, 8.11, 16.62], [0.61, 11.7, 16.72], [3.56, 2.41, 16.82], [0.39, 8.24, 16.85], [3.66, 6.23, 16.93], [-2.44, 10.11, 17.02], [0.74, 4.33, 17.08], [0.39, 0.86, 17.18], [2.91, 4.32, 17.26], [-0.6, 5.89, 17.54], [5.39, 2.8, 17.59], [-0.36, 10.12, 17.67], [2.94, 0.73, 17.9], [2.45, 11.76, 17.99], [0.7, 8.02, 18.85], [3.29, 6.4, 18.95], [3.52, 9.66, 19.18], [0.85, 4.32, 19.26], [0.67, 1.24, 19.31], [3.33, 2.81, 19.59], [-0.33, 6.27, 19.66], [-0.68, 2.8, 19.77], [-0.58, 9.67, 19.83], [2.58, 0.9, 19.92], [2.76, 11.54, 20.0], [2.68, 4.72, 20.03], [2.54, 8.08, 20.13], [-1.33, 11.67, 20.23], [4.51, 0.41, 20.46], [1.31, 10.11, 20.63], [4.69, 4.82, 20.69], [-1.28, 7.83, 20.8], [1.53, 6.33, 20.9], [-0.46, 2.64, 21.85], [2.35, 1.13, 21.95], [2.56, 4.15, 22.06], [2.86, 11.52, 22.12], [2.74, 8.56, 22.29], [-0.69, 9.95, 22.53], [4.71, 0.89, 22.62], [4.57, 4.25, 22.73], [1.4, 10.08, 22.75], [-1.5, 8.07, 22.83], [-1.43, 11.95, 22.92], [1.75, 6.17, 22.98], [1.4, 2.7, 23.09], [3.92, 6.16, 23.16], [0.41, 7.73, 23.44], [0.22, 4.65, 23.49], [0.65, 11.96, 23.57], [3.96, 2.57, 23.8], [0.37, 0.95, 23.9], [1.7, 9.87, 24.75], [-1.91, 8.25, 24.87], [-1.72, 11.47, 25.11], [1.88, 6.19, 25.15], [1.71, 3.08, 25.18], [4.37, 4.68, 25.5], [0.71, 8.12, 25.57], [0.38, 4.65, 25.64], [0.43, 11.5, 25.67], [3.61, 2.78, 25.8], [0.62, 0.62, 25.92], [3.68, 6.57, 26.0], [3.49, 9.88, 26.13], [2.78, 0.83, 26.21], [5.53, 2.16, 26.31], [2.18, 11.74, 26.79], [-0.47, 6.74, 26.6], [-0.28, 9.74, 26.7], [2.51, 8.15, 26.9], [0.64, 4.47, 27.67], [3.49, 3.04, 27.78], [3.64, 6.05, 28.03], [0.8, 0.48, 27.95], [-2.4, 10.17, 28.33], [-0.24, 11.76, 29.34], [-0.4, 2.72, 28.44], [-0.47, 6.02, 28.54], [2.59, 11.8, 28.95], [-0.46, 9.86, 28.7], [2.72, 1.12, 28.53], [2.79, 7.99, 29.08], [2.63, 4.45, 29.21], [-1.08, 7.96, 29.29], [1.45, 9.7, 29.19], [1.32, 6.39, 29.39], [4.71, 1.06, 29.25], [5.0, 4.43, 29.57], [1.48, 2.59, 29.48], [2.74, 8.07, 48.78], [1.72, 6.26, 48.19], [3.76, 6.27, 46.42], [2.73, 8.07, 44.63], [1.71, 6.27, 44.08], [2.73, 8.07, 42.42], [1.71, 6.27, 41.85], [3.76, 6.27, 40.07], [2.73, 8.07, 38.29], [1.71, 6.27, 37.73], [2.74, 8.08, 36.06], [1.72, 6.28, 35.52], [3.75, 6.25, 33.68], [2.78, 8.09, 31.57], [1.55, 6.29, 31.33], [2.75, 11.69, 48.78], [1.72, 9.88, 48.19], [3.76, 9.89, 46.42], [2.73, 11.69, 44.63], [1.71, 9.88, 44.08], [2.73, 11.69, 42.42], [1.71, 9.88, 41.85], [3.77, 9.88, 40.07], [2.73, 11.69, 38.29], [1.71, 9.88, 37.73], [2.73, 11.67, 36.05], [1.72, 9.88, 35.48], [-2.38, 9.84, 33.62], [2.84, 11.73, 31.06], [1.63, 9.88, 31.16], [-0.34, 9.88, 48.78], [-1.37, 8.07, 48.19], [0.67, 8.08, 46.42], [-0.36, 9.88, 44.63], [-1.38, 8.07, 44.08], [-0.36, 9.88, 42.42], [-1.38, 8.07, 41.85], [0.68, 8.07, 40.07], [-0.36, 9.88, 38.29], [-1.38, 8.07, 37.73], [-0.36, 9.88, 36.05], [-1.39, 8.1, 35.46], [0.68, 8.09, 33.74], [-0.32, 9.9, 32.05], [-1.24, 8.01, 31.31], [-0.35, 2.65, 48.78], [4.8, 0.84, 48.19], [0.67, 0.85, 46.42], [-0.36, 2.65, 44.63], [4.8, 0.84, 44.08], [-0.36, 2.65, 42.42], [4.79, 0.84, 41.85], [0.67, 0.84, 40.07], [-0.36, 2.65, 38.29], [4.8, 0.84, 37.73], [-0.37, 2.65, 36.06], [4.79, 0.82, 35.52], [0.68, 0.88, 33.75], [-0.38, 2.63, 32.26], [4.74, 1.01, 31.25], [2.74, 0.84, 48.78], [-1.37, 11.69, 48.19], [0.68, 11.69, 46.42], [2.73, 0.84, 44.63], [-1.38, 11.69, 44.08], [2.73, 0.84, 42.42], [-1.38, 11.69, 41.85], [0.68, 11.69, 40.07], [2.73, 0.84, 38.29], [-1.38, 11.69, 37.73], [2.73, 0.85, 36.07], [-1.38, 11.67, 35.47], [0.61, 11.71, 33.75], [2.75, 0.85, 32.15], [-1.12, 11.78, 31.15], [-0.35, 6.26, 48.78], [4.8, 4.46, 48.19], [0.67, 4.46, 46.42], [-0.36, 6.27, 44.63], [4.8, 4.46, 44.08], [-0.36, 6.27, 42.42], [4.79, 4.46, 41.85], [0.67, 4.46, 40.07], [-0.36, 6.27, 38.29], [4.8, 4.46, 37.73], [-0.37, 6.27, 36.04], [4.78, 4.47, 35.51], [0.67, 4.46, 33.76], [-0.36, 6.28, 32.25], [4.88, 4.43, 31.45], [2.74, 4.46, 48.78], [1.71, 2.65, 48.19], [3.76, 2.66, 46.42], [2.73, 4.46, 44.63], [1.71, 2.65, 44.08], [2.73, 4.46, 42.42], [1.7, 2.65, 41.85], [3.76, 2.65, 40.07], [2.73, 4.46, 38.29], [1.71, 2.65, 37.73], [2.73, 4.46, 36.08], [1.7, 2.64, 35.53], [3.75, 2.63, 33.73], [2.69, 4.48, 31.66], [1.59, 2.57, 31.39]], "largest_force_eV_per_A": 0.027}, "notes_on_the_results": {"warnings": ["The slab of In₄Sn₃O₁₂ carries a field, by which its levels are put 0.18 eV lower at the interface than in its middle. The values are less sure for that.", "In r²SCAN's narrower gaps the two crystals' bands overlap, so charge that passes between them may make the offsets too small."]}, "run_times": ["structure search with the learned potential PET-MAD and D3 (257 atoms): 1,326 s on 16 vCPUs (AMD EPYC).", "r²SCAN+rVV10 potentials and edges of a bulk crystal in our DFT code, 2 runs (5 to 38 atoms): 6 to 14 s each on 16 vCPUs (AMD EPYC).", "HSE06 band edges of a bulk crystal in our DFT code (38 atoms): 17 s on 60 vCPUs (AMD EPYC).", "HSE06 band edges of a bulk crystal in our DFT code (5 atoms): 9 s on 16 vCPUs (Intel Xeon).", "r²SCAN+rVV10 relaxation of a slab in our DFT code, 5 runs (105 to 257 atoms): 184 to 1,618 s each on 16 vCPUs (Intel Xeon).", "r²SCAN+rVV10 single point of a slab in our DFT code, 5 runs (105 to 257 atoms): 65 to 595 s each on 16 vCPUs (AMD EPYC, Intel Xeon)."]}